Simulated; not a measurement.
{"formula": "Y6Ir5Ga7", "space_group": "P6_3/mcm", "property": "Bader charges", "method": {"name": "r²SCAN, with Bader's analysis of the density", "program": "our DFT code", "known_error": "In our tests on over 100 crystals, our DFT code's and VASP's mean charges of an element differed by 0.01 e in the median, and by about 0.3 e at most, in perchlorates, where our DFT code's match a calculation with all the electrons."}, "notes": ["Sites are numbered by element in the order of the structure's list, and are given only where an element's atoms differ by 0.05 e or more.", "A Bader charge is not an oxidation state: in a salt it's usually smaller, and in an alloy it also counts how the atoms share the space.", "Our own script averages the atoms' charges, and gives any maximum of the density on a bond between two like atoms of a non-metal or metalloid to those atoms.", "Electrons between the atoms, as in an electride, count as an atom's unless the density has a maximum there.", "The values leave out spin–orbit coupling."], "values": {"mean_charges_e": {"Y": 1.61, "Ir": -1.72, "Ga": -0.15}, "charges_of_unlike_sites_e": {"Ir1": -1.85, "Ir2": -1.63, "Ga1": 0.09, "Ga2": -0.19}, "mean_basin_volumes_Å3": {"Y": 14.9, "Ir": 24.5, "Ga": 16.3}}, "structure": {"cell": {"a": 9.418, "c": 8.498}, "sites": [["Y", "12k", 0.3272, 0, 0.0556], ["Ir", "4d", "1/3", "2/3", 0], ["Ir", "6g", 0.8284, 0, 0.25], ["Ga", "2b", 0, 0, 0], ["Ga", "12j", 0.1676, 0.6707, 0.25]], "relaxed_in": "r²SCAN", "starting_structure": "a guess, made by putting other elements into another crystal's structure, and relaxing or resizing it with learned potentials"}, "ground_state": {"method": "r²SCAN", "program": "our DFT code", "energy_above_hull_meV_per_atom": 0, "magnetic_order": "none"}, "run_times": {"this_property": ["Our DFT code, r²SCAN single point with Bader charges (36 atoms, 162 k-points): 87 s on 16 vCPUs (Intel Xeon)."]}}